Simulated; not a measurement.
{"material": "P-4m2 InGaP₂(100) [zincblende (110)] on Pnnm InS(010)", "family": "junctions of semiconductors and insulators", "design": {"substrate": "InS", "film": "InGaP2", "fit": 1}, "method": "One abrupt interface between two stoichiometric slabs in vacuum, at 0 K, with the film strained to the substrate. Indices are on the axes of each space group's standard setting. Each crystal was relaxed beforehand in r²SCAN+rVV10 in VASP. The learned potential PET-MAD ranked its faces and endings, and with D3 chose the arrangement, and but for magnetic metals and some other magnets set the film's thinning and inner displacements and each slab's far face, which DFT holds as they are. r²SCAN+rVV10 in our DFT code (PAW, 480 eV, dipole correction) relaxed up to 6 Å on each side of the interface, and the same atoms of each slab alone, for up to three pairs of endings. The values are those of the pair with the highest work of separation less the cost of its two cuts, which is the potential's less what the bare slabs gain in DFT. Band edges are those of the unstrained bulk crystals in HSE06, plus any spin–orbit shift from r²SCAN in VASP, lined up by the atoms' potentials in each slab's middle, and followed to the interface along any field there.", "check_against_measurements": {"summary": "The valence offsets were compared with published measurements on 103 pairs, whatever face was measured, and the conduction offsets on 40, many of them derived from measured gaps. They were 0.91 and 0.93 eV off (root mean square). Half of the valence offsets were within 0.38 eV, but 19 missed by over 1 eV, and the worst by 3.9 eV. Sorted afterwards, those with a face that is said to be made neutral by a partly filled plane, or with a warning of a field, did no better than predicting no change, and those with a gap of over 6 eV were about 1.2 eV off. The work and the dipole are unchecked. About a fifth of the library was added after this comparison: most of its magnets, ordered alloys and semimetals, every crystal of over 24 atoms, and those with Pr, Nd or a noble gas.", "properties": {"valence offset": {"bar": "missed, with a mean error in a change of 0.92 eV, against a bar of 0.35 and 1.76 for predicting no change", "least_change_taken_as_resolved": "0.95 eV"}, "conduction offset": {"bar": "missed, with a mean error in a change of 0.70 eV, against a bar of 0.35 and 1.42 for predicting no change", "least_change_taken_as_resolved": "0.95 eV"}}}, "warnings": ["Under this face, InGaP₂'s ordered cell has planes with unlike shares of In and Ga, where a random alloy's are alike. So its bare levels and the values belong to this ordering and ending, and needn't be the alloy's.", "InGaP₂ is a small ordered cell, which stands for a crystal whose mixed atoms are usually disordered. Its gap and band edges may differ from a random one's by a few tenths of an eV.", "Nothing tests how far the two crystals would react in time, or whether this interface could be grown. Other faces, endings or oxygen contents can give very different values."], "caution": "Some of these results are doubtful; see the notes after them.", "substrate": {"formula": "InS", "space_group": "Pnnm", "lattice_lengths_A": [4.488, 10.7, 3.954], "face": "(010)", "cells_in_the_ending": 1, "outer_planes_before_relaxing": "S, In at 0.4 Å, In at 2.9 Å", "on_the_relaxed_bare_face": "each element's outermost atom lies at a depth of 0.0 Å for S and 1.0 Å for In", "hse06_gap_eV": 1.89, "r2scan_rvv10_gap_without_spin_orbit_coupling_eV": 1.48, "spin_orbit_coupling_included": true, "bare_ionisation_energy_eV": 6.91, "bare_electron_affinity_eV": 5.02}, "film": {"formula": "InGaP2", "space_group": "P-4m2", "lattice_lengths_A": [3.985, 3.985, 5.709], "face": "(100)", "cells_in_the_ending": 1, "outer_planes_before_relaxing": "GaP, InP at 2.0 Å", "on_the_relaxed_bare_face": "each element's outermost atom lies at a depth of 0.0 Å for P, 0.7 Å for Ga and 2.1 Å for In", "note": "The lattice lengths are the unstrained crystal's, and the bare levels the strained film's.", "hse06_gap_eV": 1.78, "r2scan_rvv10_gap_without_spin_orbit_coupling_eV": 1.39, "spin_orbit_coupling_included": true, "bare_ionisation_energy_eV": 5.8, "bare_electron_affinity_eV": 4.02}, "fit": "3 cells of InGaP₂(100) on 4 of InS(010), with [010] along [001], in 71.0 Å² and 152 atoms; the film is strained by +4.8% and −0.8% in the plane and −1.6% along its normal", "values": {"valence_offset_eV": 0.16, "conduction_offset_eV": 0.06, "work_of_separation_J_per_m2": 1.14, "shortest_distance_across_A": 2.29, "interface_dipole_eV": -0.94, "alignment": "between types I and II, as the two conduction edges are nearly level"}, "standard_errors": {}, "definitions": {"valence_offset_eV": "The film's valence edge less the substrate's.", "conduction_offset_eV": "The film's conduction edge less the substrate's.", "work_of_separation_J_per_m2": "The energy to part the interface into two relaxed slabs, with the film still strained.", "shortest_distance_across_A": "The shortest distance between an atom of the substrate and one of the film.", "interface_dipole_eV": "How far joining raises the film's levels against the substrate's, from where a common vacuum level puts them."}, "search": ["the learned potential PET-MAD, with D3's dispersion, relaxed 32 placings of 2 pairs of endings, and has a work of separation of 1.12 J/m² for this one", "InS ends, before relaxing and in one cell of its face, in S, In at 0.4 Å, In at 2.9 Å", "InGaP₂ ends, before relaxing and in one cell of its face, in GaP, InP at 2.0 Å", "InGaP₂'s indices are on its ordered cell's axes, and its (100) is the (110) face of its parent zincblende"], "other_endings": ["in the same DFT with InGaP₂ ending in InP, GaP at 2.0 Å, which ranks 0.12 J/m² behind: valence offset +0.08 eV, conduction offset −0.02 eV, dipole −1.30 eV and work of separation 1.01 J/m², with a bare ionisation energy of 5.52 eV for InGaP₂ and In–S nearest across (its joined cell's furthest atom, of In, moved 0.85 Å; less sure, for a rearranged bare slab)"], "bonding": "shortest distance across 2.29 Å (Ga–S, the film's atom first); contacts within 1.17 times their covalent radii and 0.7 Å of both atoms' shortest: Ga–S 4.2 per nm² at 2.29–2.39 Å, P–In 4.2 per nm² at 2.55–2.65 Å", "structure": {"cell_A": [[3.954, 0.0, 0.0], [0.0, 17.951, 0.0], [0.0, 0.0, 64.0]], "symbols": "S In In S S In In S S In In S S In In S S In In S S In In S S In In S S In In S S In In S S In In S S In In S S In In S S In In S S In In S S In In S S In In S S In In S S In In S S In In S S In In S In P Ga P In P Ga P In P Ga P In P Ga P In P Ga P In P Ga P In P Ga P In P Ga P In P Ga P In P Ga P In P Ga P In P Ga P In P Ga P In P Ga P In P Ga P In P Ga P In P Ga P In P Ga P", "substrate_atoms": 80, "positions_from_the_learned_potential_A": [[1.96, 1.84, 7.51], [3.94, 0.79, 8.5], [0.0, 3.92, 10.93], [1.98, 2.33, 11.26], [0.0, 0.08, 13.36], [1.98, 1.68, 13.72], [1.98, 2.8, 16.27], [0.0, 4.4, 16.63], [1.98, 2.16, 18.71], [0.0, 0.56, 19.07], [0.0, 3.93, 21.62], [1.98, 2.33, 21.98], [0.0, 0.08, 24.06], [1.98, 1.68, 24.42], [1.98, 2.8, 26.97], [0.0, 4.4, 27.33], [1.95, 2.2, 29.4], [3.92, 0.63, 29.83], [3.66, 4.57, 32.15], [1.72, 3.1, 32.73], [1.96, 6.33, 7.51], [3.94, 5.27, 8.5], [0.0, 8.41, 10.93], [1.98, 6.82, 11.26], [0.0, 4.57, 13.36], [1.98, 6.17, 13.72], [1.98, 7.29, 16.27], [0.0, 8.89, 16.63], [1.98, 6.65, 18.71], [0.0, 5.05, 19.07], [0.0, 8.42, 21.62], [1.98, 6.82, 21.98], [0.0, 4.57, 24.06], [1.98, 6.17, 24.42], [1.98, 7.29, 26.97], [0.0, 8.89, 27.33], [2.01, 6.77, 29.36], [0.07, 5.18, 29.61], [3.94, 8.14, 32.3], [2.01, 6.5, 32.8], [1.96, 10.81, 7.51], [3.94, 9.76, 8.5], [0.0, 12.9, 10.93], [1.98, 11.3, 11.26], [0.0, 9.06, 13.36], [1.98, 10.66, 13.72], [1.98, 11.78, 16.27], [0.0, 13.38, 16.63], [1.98, 11.13, 18.71], [0.0, 9.54, 19.07], [0.0, 12.9, 21.62], [1.98, 11.3, 21.98], [0.0, 9.06, 24.06], [1.98, 10.66, 24.42], [1.98, 11.78, 26.97], [0.0, 13.38, 27.33], [1.99, 11.06, 29.45], [0.01, 9.45, 29.8], [3.94, 12.69, 32.5], [1.97, 11.06, 32.96], [1.96, 15.3, 7.51], [3.94, 14.25, 8.5], [0.0, 17.39, 10.93], [1.98, 15.79, 11.26], [0.0, 13.55, 13.36], [1.98, 15.15, 13.72], [1.98, 16.27, 16.27], [0.0, 17.87, 16.63], [1.98, 15.62, 18.71], [0.0, 14.02, 19.07], [0.0, 17.39, 21.62], [1.98, 15.79, 21.98], [0.0, 13.55, 24.06], [1.98, 15.15, 24.42], [1.98, 16.27, 26.97], [0.0, 17.87, 27.33], [1.98, 15.57, 29.46], [3.95, 13.96, 29.87], [3.87, 0.19, 32.65], [1.89, 16.54, 32.97], [3.9, 5.97, 55.9], [1.92, 10.58, 56.49], [1.92, 9.36, 54.44], [3.9, 7.99, 54.42], [3.9, 6.37, 52.4], [1.92, 10.72, 52.44], [1.91, 9.37, 50.47], [3.89, 8.01, 50.47], [3.89, 6.38, 48.51], [1.91, 10.74, 48.51], [1.91, 9.37, 46.55], [3.89, 8.01, 46.55], [3.89, 6.38, 44.59], [1.91, 10.74, 44.59], [1.91, 9.37, 42.63], [3.89, 8.01, 42.63], [3.89, 6.38, 40.67], [1.91, 10.74, 40.67], [1.92, 9.35, 38.73], [3.9, 7.95, 38.61], [3.9, 6.44, 36.47], [1.95, 10.96, 36.96], [1.99, 9.79, 34.99], [0.01, 8.5, 34.8], [3.9, 11.96, 55.9], [1.92, 16.56, 56.49], [1.92, 15.34, 54.44], [3.9, 13.98, 54.42], [3.9, 12.35, 52.4], [1.92, 16.71, 52.44], [1.91, 15.36, 50.47], [3.89, 13.99, 50.47], [3.89, 12.36, 48.51], [1.91, 16.73, 48.51], [1.91, 15.36, 46.55], [3.89, 13.99, 46.55], [3.89, 12.36, 44.59], [1.91, 16.73, 44.59], [1.91, 15.36, 42.63], [3.89, 13.99, 42.63], [3.89, 12.36, 40.67], [1.91, 16.73, 40.67], [1.91, 15.3, 38.81], [3.89, 14.01, 38.78], [3.92, 12.5, 36.76], [1.9, 16.6, 36.89], [1.91, 15.32, 34.91], [3.9, 14.01, 34.73], [3.9, 17.94, 55.9], [1.92, 4.6, 56.49], [1.92, 3.37, 54.44], [3.9, 2.01, 54.42], [3.9, 0.38, 52.4], [1.92, 4.74, 52.44], [1.91, 3.39, 50.47], [3.89, 2.03, 50.47], [3.89, 0.4, 48.51], [1.91, 4.76, 48.51], [1.91, 3.39, 46.55], [3.89, 2.03, 46.55], [3.89, 0.4, 44.59], [1.91, 4.76, 44.59], [1.91, 3.39, 42.63], [3.89, 2.03, 42.63], [3.89, 0.4, 40.67], [1.91, 4.76, 40.67], [1.92, 3.43, 38.66], [3.89, 2.05, 38.69], [3.87, 0.2, 36.93], [1.91, 4.74, 36.57], [1.83, 2.9, 35.01], [3.81, 1.59, 34.89]], "relaxed_positions_A": [[1.96, 1.84, 7.51], [3.94, 0.79, 8.5], [0.0, 3.92, 10.93], [1.98, 2.33, 11.26], [0.0, 0.08, 13.36], [1.98, 1.68, 13.72], [1.98, 2.8, 16.27], [0.0, 4.4, 16.63], [1.98, 2.16, 18.71], [0.0, 0.56, 19.07], [0.0, 3.93, 21.62], [1.98, 2.33, 21.98], [0.0, 0.08, 24.06], [1.98, 1.68, 24.42], [1.98, 2.8, 26.97], [0.0, 4.4, 27.33], [1.95, 2.21, 29.4], [3.93, 0.63, 29.82], [3.63, 4.56, 32.14], [1.69, 3.09, 32.73], [1.96, 6.33, 7.51], [3.94, 5.27, 8.5], [0.0, 8.41, 10.93], [1.98, 6.82, 11.26], [0.0, 4.57, 13.36], [1.98, 6.17, 13.72], [1.98, 7.29, 16.27], [0.0, 8.89, 16.63], [1.98, 6.65, 18.71], [0.0, 5.05, 19.07], [0.0, 8.42, 21.62], [1.98, 6.82, 21.98], [0.0, 4.57, 24.06], [1.98, 6.17, 24.42], [1.98, 7.29, 26.97], [0.0, 8.89, 27.33], [2.01, 6.77, 29.38], [0.07, 5.17, 29.61], [3.94, 8.12, 32.27], [2.03, 6.48, 32.87], [1.96, 10.81, 7.51], [3.94, 9.76, 8.5], [0.0, 12.9, 10.93], [1.98, 11.3, 11.26], [0.0, 9.06, 13.36], [1.98, 10.66, 13.72], [1.98, 11.78, 16.27], [0.0, 13.38, 16.63], [1.98, 11.13, 18.71], [0.0, 9.54, 19.07], [0.0, 12.9, 21.62], [1.98, 11.3, 21.98], [0.0, 9.06, 24.06], [1.98, 10.66, 24.42], [1.98, 11.78, 26.97], [0.0, 13.38, 27.33], [1.99, 11.07, 29.45], [0.02, 9.45, 29.78], [3.94, 12.69, 32.48], [1.97, 11.06, 32.96], [1.96, 15.3, 7.51], [3.94, 14.25, 8.5], [0.0, 17.39, 10.93], [1.98, 15.79, 11.26], [0.0, 13.55, 13.36], [1.98, 15.15, 13.72], [1.98, 16.27, 16.27], [0.0, 17.87, 16.63], [1.98, 15.62, 18.71], [0.0, 14.02, 19.07], [0.0, 17.39, 21.62], [1.98, 15.79, 21.98], [0.0, 13.55, 24.06], [1.98, 15.15, 24.42], [1.98, 16.27, 26.97], [0.0, 17.87, 27.33], [1.98, 15.57, 29.47], [3.96, 13.95, 29.85], [3.87, 0.18, 32.65], [1.89, 16.54, 32.98], [3.9, 5.97, 55.93], [1.92, 10.58, 56.51], [1.92, 9.36, 54.46], [3.9, 7.99, 54.44], [3.9, 6.37, 52.42], [1.92, 10.72, 52.46], [1.91, 9.37, 50.49], [3.89, 8.01, 50.49], [3.89, 6.38, 48.53], [1.92, 10.74, 48.53], [1.91, 9.37, 46.57], [3.89, 8.01, 46.57], [3.89, 6.38, 44.61], [1.92, 10.74, 44.61], [1.91, 9.37, 42.65], [3.89, 8.01, 42.65], [3.89, 6.38, 40.69], [1.92, 10.74, 40.69], [1.92, 9.34, 38.73], [3.89, 7.94, 38.61], [3.89, 6.44, 36.45], [1.95, 10.96, 36.97], [2.0, 9.79, 34.98], [0.03, 8.5, 34.8], [3.9, 11.95, 55.93], [1.92, 16.56, 56.51], [1.92, 15.34, 54.46], [3.9, 13.98, 54.44], [3.9, 12.35, 52.42], [1.92, 16.71, 52.46], [1.91, 15.35, 50.49], [3.89, 13.99, 50.49], [3.89, 12.36, 48.53], [1.92, 16.73, 48.53], [1.91, 15.35, 46.57], [3.89, 13.99, 46.57], [3.89, 12.36, 44.61], [1.92, 16.73, 44.61], [1.91, 15.35, 42.65], [3.89, 13.99, 42.65], [3.89, 12.36, 40.69], [1.92, 16.73, 40.69], [1.91, 15.29, 38.83], [3.89, 14.0, 38.79], [3.92, 12.49, 36.76], [1.89, 16.6, 36.9], [1.92, 15.32, 34.92], [3.9, 14.0, 34.73], [3.9, 17.94, 55.93], [1.92, 4.6, 56.51], [1.92, 3.37, 54.46], [3.9, 2.01, 54.44], [3.9, 0.38, 52.42], [1.92, 4.74, 52.46], [1.91, 3.39, 50.49], [3.89, 2.03, 50.49], [3.89, 0.39, 48.53], [1.92, 4.76, 48.53], [1.91, 3.39, 46.57], [3.89, 2.03, 46.57], [3.89, 0.39, 44.61], [1.92, 4.76, 44.61], [1.91, 3.39, 42.65], [3.89, 2.03, 42.65], [3.89, 0.39, 40.69], [1.92, 4.76, 40.69], [1.91, 3.43, 38.66], [3.89, 2.04, 38.71], [3.87, 0.19, 36.94], [1.9, 4.74, 36.58], [1.82, 2.9, 35.01], [3.79, 1.59, 34.89]], "largest_force_eV_per_A": 0.031}, "notes_on_the_results": {"warnings": ["Alone, the slab of InS has rearranged, moving an atom of S by 1.9 Å. Its bare levels are that slab's, and the work is measured against it."]}, "run_times": ["structure search with the learned potential PET-MAD and D3 (152 atoms): 328 s on 16 vCPUs (AMD EPYC).", "r²SCAN+rVV10 potentials and edges of a bulk crystal in our DFT code, 2 runs (4 to 8 atoms): 5 to 10 s each on 16 vCPUs (AMD EPYC, Intel Xeon).", "HSE06 band edges of a bulk crystal in our DFT code, 2 runs (4 to 8 atoms): 8 s each on 16 vCPUs (AMD EPYC).", "r²SCAN+rVV10 relaxation of a slab in our DFT code, 5 runs (72 to 152 atoms): 77 to 518 s each on 16 vCPUs (AMD EPYC, Intel Xeon).", "r²SCAN+rVV10 single point of a slab in our DFT code, 5 runs (72 to 152 atoms): 60 to 526 s each on 16 vCPUs (Intel Xeon)."]}